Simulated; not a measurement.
{"property": "energy of slip along a plane", "host": "AlN", "host_structure": "zinc-blende", "slip": "slip by 1/2[1 1 0] on (0 0 1)", "series": ["The slip by 1/2[1 1 0] on (0 0 1) in zinc-blende crystals", "Slip in zinc-blende AlN"], "definition": "It's the generalised stacking-fault energy: the excess over the perfect crystal, for each unit of area, as the crystal above a plane slips on that below. Its highest value is the unstable fault energy, and isn't a dislocation's Peierls barrier. On the straight path the atoms and the cell relax only along the normal. Its second half mirrors its first. On the free path they also relax sideways, at right angles to the vector. No atom relaxes along the vector, and the plane keeps its smallest cell, so a lower route may exist. Where the plane has unlike gaps between its layers of atoms, the curve is for one of them, which the structure shows.", "method": "r²SCAN, with plane waves and PAW, in a leaning periodic cell of 20 atoms with no vacuum, and one slip plane in its 22 Å. The learned potential PET-MAD mapped 121 shifts, up to 1.1 Å to either side of the straight path. Its lowest route gave the free path's starts. The plane waves faded out smoothly about a cutoff of 510 eV, with Gaussian smearing of 0.05 eV, and energies are taken to zero width. It was relaxed on 9×9×1 (generalised) k-points, and its energy is on 15×15×1 (generalised). The DFT code's search for lower electronic states ran on each final structure, and included magnetic ones. HSE06, PBEsol and LDA repeated the highest points as single points on r²SCAN's structures, at 480, 480 and 480 eV. The structures were scaled by 1.002 for PBEsol and 0.994 for LDA, which brings the pure host to that functional's own volume. HSE06 took the coarser mesh, and its energies add r²SCAN's change from that to the finer one. There is no spin–orbit coupling, and no vibration or temperature. Neighbours are listed out to 2.31 Å, or to 1.22 times the nearest one's distance if that is more.", "known_errors": "The energy of slip hasn't been checked against measurements. Cells half as long again moved six curves' tops by 0.3% on average. A search on a wider grid, with about four times the points, found no lower unbroken path for any of 20 curves drawn at random.", "geometry_r2SCAN": {"vector_in_the_printed_cells_ang": [0.0, 3.09, 0.0], "its_length_ang": 3.09, "gap_between_the_atomic_planes_ang": 1.093}, "straight_path": {"highest_energy_mJ_per_m2": {"r2SCAN": 5510, "HSE06": 5530, "PBEsol": 4940, "LDA": 5148}, "agreement": "The methods agree on the sign. They span 590, or 11% of their mean size.", "its_share_of_the_vector": 0.5, "steepest_slope_r2SCAN_GPa": 57.29, "curve_r2SCAN": {"share_of_the_vector": [0.083, 0.167, 0.25, 0.333, 0.417, 0.5], "energy_mJ_per_m2": [307, 1194, 2517, 3964, 5089, 5510], "restoring_stress_GPa": [23.65, 44.34, 56.43, 52.93, 31.8, 0.0], "expansion_along_the_normal_ang": [0.02, 0.06, 0.12, 0.2, 0.26, 0.28], "gap_on_the_mesh_eV": [3.98, 3.71, 3.06, 2.08, 1.27, 0.96], "shortest_distance_across_the_plane_ang": ["N–Al 1.91", "N–Al 1.96", "N–Al 2.05", "N–Al 2.18", "N–Al 2.33", "N–Al 2.49"]}, "at_the_highest_point_r2SCAN": {"on_the_coarser_mesh_mJ_per_m2": 5510, "nearest_inequivalent_atoms": [{"element": "N", "height_ang": -2.86, "neighbours_ang": "4 Al at 1.891", "bader_charge_e": -2.49}, {"element": "Al", "height_ang": -1.77, "neighbours_ang": "2 N at 1.892, 2 N at 1.941", "bader_charge_e": 2.48}, {"element": "N", "height_ang": -0.59, "neighbours_ang": "2 Al at 1.941", "bader_charge_e": -2.41}, {"element": "Al", "height_ang": 0.59, "neighbours_ang": "2 N at 1.955", "bader_charge_e": 2.39}, {"element": "N", "height_ang": 1.79, "neighbours_ang": "2 Al at 1.896, 2 Al at 1.955", "bader_charge_e": -2.46}, {"element": "Al", "height_ang": 2.89, "neighbours_ang": "2 N at 1.891, 2 N at 1.896", "bader_charge_e": 2.49}], "cell_ang": [[3.09, 0.0, 0.0], [0.0, 3.09, 0.0], [0.0, -1.545, 22.133]], "atoms_ang": ["Al 1.545 1.545 0.406", "N 1.545 0.000 1.500", "Al 0.000 0.000 2.591", "N 0.000 1.545 3.685", "Al 1.545 1.545 4.776", "N 1.545 0.000 5.870", "Al 0.000 0.000 6.962", "N 0.000 1.545 8.052", "Al 1.545 1.545 9.144", "N 1.545 0.000 10.319", "Al 0.000 1.545 11.507", "N 0.000 0.000 12.704", "Al 1.545 0.000 13.803", "N 1.545 1.545 14.893", "Al 0.000 1.545 15.984", "N 0.000 0.000 17.078", "Al 1.545 0.000 18.169", "N 1.545 1.545 19.263", "Al 0.000 1.545 20.354", "N 0.000 0.000 21.448"]}}, "free_path": {"highest_energy_mJ_per_m2": {"r2SCAN": 5119, "HSE06": 5163, "PBEsol": 4658, "LDA": 4838}, "agreement": "The methods agree on the sign. They span 505, or 10% of their mean size.", "its_share_of_the_vector": 0.5, "curve_r2SCAN": {"share_of_the_vector": [0.083, 0.167, 0.25, 0.333, 0.417, 0.5, 0.583, 0.667, 0.75, 0.833, 0.917], "energy_mJ_per_m2": [307, 1194, 2517, 3964, 4923, 5119, 4923, 3964, 2517, 1194, 307], "restoring_stress_GPa": [23.65, 44.32, 56.43, 52.93, 16.42, 0.0, -16.42, -52.93, -56.43, -44.32, -23.65], "expansion_along_the_normal_ang": [0.01, 0.06, 0.12, 0.2, 0.38, 0.43, 0.38, 0.2, 0.12, 0.06, 0.01], "move_to_the_side_ang": [0.0, 0.0, 0.0, 0.0, 0.49, 0.65, 0.49, 0.0, 0.0, 0.0, 0.0], "gap_on_the_mesh_eV": [3.98, 3.71, 3.06, 2.08, 0.55, 0.17, 0.55, 2.08, 3.06, 3.71, 3.98], "shortest_distance_across_the_plane_ang": ["N–Al 1.91", "N–Al 1.96", "N–Al 2.05", "N–Al 2.17", "N–Al 1.97", "N–Al 2.10", "N–Al 1.97", "N–Al 2.17", "N–Al 2.05", "N–Al 1.96", "N–Al 1.91"]}, "at_the_highest_point_r2SCAN": {"on_the_coarser_mesh_mJ_per_m2": 5119, "nearest_inequivalent_atoms": [{"element": "N", "height_ang": -2.93, "neighbours_ang": "1 Al at 1.885, 2 Al at 1.891, 1 Al at 1.900", "bader_charge_e": -2.49}, {"element": "Al", "height_ang": -1.84, "neighbours_ang": "1 N at 1.885, 1 N at 1.900, 2 N at 1.949", "bader_charge_e": 2.49}, {"element": "N", "height_ang": -0.65, "neighbours_ang": "2 Al at 1.949, 2 Al at 2.096", "bader_charge_e": -2.41}, {"element": "Al", "height_ang": 0.65, "neighbours_ang": "2 N at 1.981, 2 N at 2.096", "bader_charge_e": 2.38}, {"element": "N", "height_ang": 1.87, "neighbours_ang": "1 Al at 1.890, 1 Al at 1.907, 2 Al at 1.981", "bader_charge_e": -2.45}, {"element": "Al", "height_ang": 2.97, "neighbours_ang": "3 N at 1.890, 1 N at 1.907", "bader_charge_e": 2.49}], "cell_ang": [[3.09, 0.0, 0.0], [0.0, 3.09, 0.0], [-0.653, -1.545, 22.282]], "atoms_ang": ["Al 1.337 1.545 0.334", "N 1.338 0.000 1.426", "Al -0.207 0.000 2.519", "N -0.206 1.545 3.611", "Al 1.339 1.545 4.704", "N 1.338 0.000 5.796", "Al -0.208 0.000 6.889", "N -0.210 1.545 7.979", "Al 1.326 1.545 9.072", "N 1.450 0.000 10.255", "Al 1.998 1.545 11.561", "N 2.233 0.000 12.779", "Al 0.677 0.000 13.882", "N 0.684 1.545 14.970", "Al 2.228 1.545 16.061", "N 2.228 0.000 17.153", "Al 0.683 0.000 18.246", "N 0.683 1.545 19.338", "Al 2.228 1.545 20.431", "N 2.229 0.000 21.523"]}}, "perfect_crystal_r2SCAN": {"space_group": "F-43m (216)", "unstrained_cell_to_which_the_indices_refer": {"a_ang": 4.37, "b_ang": 4.37, "c_ang": 4.37, "alpha": 90.0, "beta": 90.0, "gamma": 90.0}, "bulk_modulus_at_fixed_shape_and_sites_GPa": 210, "unstrained_gap_eV": 3.94, "atoms": [{"element": "Al", "neighbours_ang": "4 N at 1.892", "bader_charge_e": 2.49}, {"element": "N", "neighbours_ang": "4 Al at 1.892", "bader_charge_e": -2.49}]}, "run_times": ["r²SCAN relaxation of the perfect crystal, in the DFT code (2 atoms): 7 s on 8 vCPUs (AMD EPYC).", "a search of paths of slip on the learned potential PET-MAD (12 atoms): 21 s on 16 vCPUs (AMD EPYC).", "r²SCAN single points of the perfect crystal, in the DFT code (20 atoms): 25 s on 8 vCPUs (Intel Xeon).", "r²SCAN relaxations and single points along a slip, in the DFT code, 3 runs (20 atoms): 166 to 737 s each on 16 vCPUs (AMD EPYC, AMD EPYC 9755, Intel Xeon).", "HSE06 single points on r²SCAN's structures, in the DFT code (20 atoms): 177 s on 16 vCPUs (Intel Xeon).", "PBEsol search for the perfect crystal's volume, in the DFT code (2 atoms): 5 s on 8 vCPUs (Intel Xeon).", "PBEsol single points on r²SCAN's structures, in the DFT code (20 atoms): 72 s on 16 vCPUs (Intel Xeon).", "LDA search for the perfect crystal's volume, in the DFT code (2 atoms): 5 s on 8 vCPUs (Intel Xeon).", "LDA single points on r²SCAN's structures, in the DFT code (20 atoms): 75 s on 16 vCPUs (Intel Xeon)."]}